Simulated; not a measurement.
{"material": "P4/nmm ZrSiSe(001) on Pnma Bi₂S₃(100)", "family": "metals on semiconductors and insulators", "design": {"substrate": "Bi2S3", "film": "ZrSiSe", "fit": 1}, "method": "One abrupt interface between two stoichiometric slabs in vacuum, at 0 K, with the film strained to the substrate. Indices are on the axes of each space group's standard setting. Each crystal was relaxed beforehand in r²SCAN+rVV10 in VASP. The learned potential PET-MAD ranked its faces and endings, and with D3 chose the arrangement, and but for magnetic metals and some other magnets set the film's thinning and inner displacements and each slab's far face, which DFT holds as they are. r²SCAN+rVV10 in our DFT code (PAW, 480 eV, dipole correction) relaxed up to 6 Å on each side of the interface, and the same atoms of each slab alone, for up to three pairs of endings. The values are those of the pair with the highest work of separation less the cost of its two cuts, which is the potential's less what the bare slabs gain in DFT. Band edges are those of the unstrained bulk crystals in HSE06, plus any spin–orbit shift, lined up by the atoms' potentials in each slab's middle, and followed to the interface along any field there. The spin–orbit shifts of Bi₂S₃ are HSE06's own, on that build. They're how far the whole zone's edges move, against the mean potential, when the coupling is turned on.", "check_against_measurements": {"summary": "The barriers were compared with published measurements on 249 pairs, whatever face was measured and with a pair's two barriers related by its measured gap, and were 0.45 eV off for electrons and 0.53 for holes (root mean square), with the largest misses on wide gaps. Their differences between two substrates under one metal beat predicting none, though for electrons only narrowly without the gaps of over 5 eV, but those between two metals on one substrate didn't: they were 0.44 eV off against 0.38, though 70% of those measured at 0.2 eV or more had the right sign. The works were compared with those of 62 pairs, mostly from liquid drops on ceramics or glass and then raised by 28% (the median by which the solid metals' calculated surface energies exceed their liquids' measured surface tensions), and were 0.76 J/m² too high on average, most of all on nitrides, SiC and diamond, and their differences were worse than predicting none (1.04 against 0.54 J/m²). The dipole is unchecked. Where two metals' barriers were calculated to differ by 0.65 eV or more, the measured difference was typically a third of that, so a ranking of metals is the calculation's, and may not hold in real contacts. The 25 electron barriers that were calculated at 0.6 eV or less, with 1.5 eV or more for holes, were 0.5 eV too low on average. About a fifth of the library was added after this comparison: most of its magnets, ordered alloys and semimetals, every crystal of over 24 atoms, and those with Pr, Nd or a noble gas. Eleven electron barriers with those metals, seven of them Cr's, were then 0.77 eV off, or 0.43 without Cr on BN, which was 2.2 eV too low. Three more were stopped unfinished.", "properties": {"electron barrier": {"bar": "missed, with an error in a change of substrate of 0.63 eV, against a bar of 0.40 and 1.31 for predicting no change", "least_change_taken_as_resolved": "0.65 eV"}, "hole barrier": {"bar": "missed, with an error in a change of substrate of 0.80 eV, against a bar of 0.40 and 1.71 for predicting no change", "least_change_taken_as_resolved": "0.8 eV"}}, "failed": {"a barrier's change between two metals on one substrate": "an error of 0.44 eV, against a bar of 0.40 and 0.38 for predicting no change", "work of separation": "an error in a change of 1.04 J/m², against a bar of 0.45 and 0.54 for predicting no change"}}, "known_limit": "Against measurements of liquid metals on crystals with a gap, this method's works of separation did worse than predicting no change. They are those of ideal, clean faces, and can be many times the measured ones, above all on diamond, SiC and nitrides.", "warnings": ["Nothing tests how far the two crystals would react in time, or whether this interface could be grown. Other faces, endings or oxygen contents can give very different values."], "caution": "Some of these results are doubtful; see the notes after them.", "substrate": {"formula": "Bi2S3", "space_group": "Pnma", "lattice_lengths_A": [11.379, 3.986, 11.102], "face": "(100)", "cells_in_the_ending": 1, "outer_planes_before_relaxing": "S, Bi at 0.6 Å, S at 1.0 Å, S at 1.9 Å", "on_the_relaxed_bare_face": "each element's outermost atom lies at a depth of 0.0 Å for S and 0.8 Å for Bi", "hse06_gap_eV": 1.47, "r2scan_rvv10_gap_without_spin_orbit_coupling_eV": 1.64, "spin_orbit_coupling_included": true, "bare_ionisation_energy_eV": 6.13, "bare_electron_affinity_eV": 4.66}, "film": {"formula": "ZrSiSe", "space_group": "P4/nmm", "lattice_lengths_A": [3.61, 3.61, 8.538], "face": "(001)", "cells_in_the_ending": 1, "outer_planes_before_relaxing": "Se, Zr at 1.0 Å", "on_the_relaxed_bare_face": "each element's outermost atom lies at a depth of 0.0 Å for Se, 1.1 Å for Zr and 3.2 Å for Si", "note": "The lattice lengths are the unstrained crystal's, and the bare levels the strained film's.", "bare_work_function_eV": 4.82}, "fit": "10 cells of ZrSiSe(001) on 3 of Bi₂S₃(100), with [3-10] along [001], in 132.8 Å² and 240 atoms; the film is strained by +4.8% and −2.7% in the plane and −1.2% along its normal", "values": {"electron_barrier_eV": 0.08, "hole_barrier_eV": 1.39, "work_of_separation_J_per_m2": 0.3, "shortest_distance_across_A": 3.24, "interface_dipole_eV": 0.07}, "standard_errors": {}, "definitions": {"electron_barrier_eV": "The substrate's conduction edge less the Fermi level.", "hole_barrier_eV": "The Fermi level less the substrate's valence edge.", "work_of_separation_J_per_m2": "The energy to part the interface into two relaxed slabs, with the film still strained.", "shortest_distance_across_A": "The shortest distance between an atom of the substrate and one of the film.", "interface_dipole_eV": "How far joining raises the film's levels against the substrate's, from where a common vacuum level puts them."}, "search": ["the learned potential PET-MAD, with D3's dispersion, relaxed 32 placings, and has a work of separation of 0.30 J/m² for this one", "Bi₂S₃ ends, before relaxing and in one cell of its face, in S, Bi at 0.6 Å, S at 1.0 Å, S at 1.9 Å", "ZrSiSe ends, before relaxing and in one cell of its face, in Se, Zr at 1.0 Å"], "other_endings": [], "bonding": "shortest distance across 3.24 Å (Se–S, the film's atom first); contacts within 1.17 times their covalent radii and 0.7 Å of both atoms' shortest: none", "structure": {"cell_A": [[0.0, 11.102, 0.0], [-11.959, 0.0, 0.0], [0.0, 0.0, 53.76]], "symbols": "S Bi S S Bi Bi S S Bi S S Bi S S Bi Bi S S Bi S S Bi S S Bi Bi S S Bi S S Bi S S Bi Bi S S Bi S S Bi S S Bi Bi S S Bi S S Bi S S Bi Bi S S Bi S S Bi S S Bi Bi S S Bi S S Bi S S Bi Bi S S Bi S S Bi S S Bi Bi S S Bi S S Bi S S Bi Bi S S Bi S S Bi S S Bi Bi S S Bi S S Bi S S Bi Bi S S Bi S Se Zr Si Si Zr Se Se Zr Si Si Zr Se Se Zr Si Si Zr Se Se Zr Si Si Zr Se Se Zr Si Si Zr Se Se Zr Si Si Zr Se Se Zr Si Si Zr Se Se Zr Si Si Zr Se Se Zr Si Si Zr Se Se Zr Si Si Zr Se Se Zr Si Si Zr Se Se Zr Si Si Zr Se Se Zr Si Si Zr Se Se Zr Si Si Zr Se Se Zr Si Si Zr Se Se Zr Si Si Zr Se Se Zr Si Si Zr Se Se Zr Si Si Zr Se Se Zr Si Si Zr Se Se Zr Si Si Zr Se", "substrate_atoms": 120, "positions_from_the_learned_potential_A": [[-6.98, 2.11, 7.13], [-4.99, 0.49, 7.89], [-4.99, 5.05, 8.09], [-6.98, 9.66, 9.11], [-6.99, 3.84, 9.3], [-4.99, 7.55, 9.88], [-4.99, 1.47, 10.23], [-6.98, 6.19, 11.06], [-6.98, 10.81, 11.47], [-4.99, 9.01, 12.11], [-6.98, 3.41, 12.92], [-4.98, 5.19, 13.54], [-4.98, 0.63, 13.97], [-6.98, 6.98, 14.81], [-6.98, 1.94, 15.2], [-4.98, 9.17, 15.53], [-4.98, 4.12, 15.92], [-6.98, 10.47, 16.75], [-6.98, 5.91, 17.19], [-4.98, 7.69, 17.8], [-6.98, 2.14, 18.61], [-4.98, 0.36, 19.23], [-4.98, 4.92, 19.66], [-6.98, 9.67, 20.5], [-6.98, 3.62, 20.89], [-4.98, 7.49, 21.22], [-4.98, 1.43, 21.61], [-6.98, 6.18, 22.44], [-6.98, 10.74, 22.88], [-4.98, 8.96, 23.49], [-6.98, 3.44, 24.29], [-4.99, 5.26, 24.93], [-4.97, 0.68, 25.32], [-7.0, 7.01, 26.16], [-6.97, 2.01, 26.53], [-4.98, 9.37, 26.97], [-5.0, 4.1, 27.3], [-6.94, 10.61, 28.27], [-6.97, 6.02, 28.54], [-5.02, 7.73, 29.12], [-3.0, 2.11, 7.13], [-1.01, 0.49, 7.89], [-1.01, 5.05, 8.09], [-3.0, 9.66, 9.11], [-3.0, 3.84, 9.3], [-1.0, 7.55, 9.88], [-1.0, 1.47, 10.23], [-3.0, 6.19, 11.06], [-3.0, 10.81, 11.47], [-1.0, 9.01, 12.11], [-2.99, 3.41, 12.92], [-1.0, 5.19, 13.54], [-1.0, 0.63, 13.97], [-2.99, 6.98, 14.81], [-2.99, 1.94, 15.2], [-1.0, 9.17, 15.53], [-1.0, 4.12, 15.92], [-2.99, 10.47, 16.75], [-2.99, 5.91, 17.19], [-1.0, 7.69, 17.8], [-2.99, 2.14, 18.61], [-1.0, 0.36, 19.23], [-1.0, 4.92, 19.66], [-2.99, 9.67, 20.5], [-2.99, 3.62, 20.89], [-1.0, 7.49, 21.22], [-1.0, 1.43, 21.61], [-2.99, 6.18, 22.44], [-2.99, 10.74, 22.88], [-1.0, 8.96, 23.49], [-2.98, 3.46, 24.32], [-0.98, 5.28, 24.93], [-0.99, 0.64, 25.37], [-3.0, 7.01, 26.15], [-3.0, 2.0, 26.54], [-0.97, 9.4, 27.03], [-1.03, 4.13, 27.31], [-2.98, 10.54, 28.27], [-3.0, 5.98, 28.5], [-0.98, 7.56, 29.16], [-10.97, 2.11, 7.13], [-8.98, 0.49, 7.89], [-8.98, 5.05, 8.09], [-10.97, 9.66, 9.11], [-10.97, 3.84, 9.3], [-8.97, 7.55, 9.88], [-8.98, 1.47, 10.23], [-10.97, 6.19, 11.06], [-10.97, 10.81, 11.47], [-8.97, 9.01, 12.11], [-10.96, 3.41, 12.92], [-8.97, 5.19, 13.54], [-8.97, 0.63, 13.97], [-10.96, 6.98, 14.81], [-10.96, 1.94, 15.2], [-8.97, 9.17, 15.53], [-8.97, 4.12, 15.92], [-10.96, 10.47, 16.75], [-10.96, 5.91, 17.19], [-8.97, 7.69, 17.8], [-10.96, 2.14, 18.61], [-8.97, 0.36, 19.23], [-8.97, 4.92, 19.66], [-10.96, 9.67, 20.5], [-10.96, 3.62, 20.89], [-8.97, 7.49, 21.22], [-8.97, 1.43, 21.61], [-10.96, 6.18, 22.44], [-10.96, 10.74, 22.88], [-8.97, 8.96, 23.49], [-10.97, 3.45, 24.32], [-8.96, 5.28, 24.94], [-8.99, 0.64, 25.37], [-10.93, 7.01, 26.15], [-10.96, 2.01, 26.56], [-8.97, 9.42, 27.1], [-8.95, 4.09, 27.31], [-10.97, 10.6, 28.35], [-10.94, 5.93, 28.49], [-9.0, 7.63, 29.27], [-5.51, 8.71, 46.63], [-4.31, 10.93, 45.52], [-6.11, 10.38, 43.39], [-3.72, 9.27, 43.37], [-5.51, 8.71, 41.23], [-4.31, 10.94, 40.22], [-5.51, 8.71, 38.11], [-4.31, 10.93, 37.1], [-6.11, 10.38, 34.96], [-3.72, 9.27, 34.94], [-5.51, 8.73, 32.81], [-4.32, 10.94, 31.7], [-1.92, 9.82, 46.63], [-0.72, 0.94, 45.52], [-2.52, 0.39, 43.39], [-0.13, 10.38, 43.37], [-1.92, 9.82, 41.23], [-0.72, 0.94, 40.22], [-1.92, 9.82, 38.11], [-0.72, 0.94, 37.1], [-2.52, 0.39, 34.97], [-0.13, 10.39, 34.94], [-1.92, 9.84, 32.82], [-0.74, 0.95, 31.68], [-10.29, 10.93, 46.63], [-9.09, 2.05, 45.52], [-10.89, 1.5, 43.39], [-8.5, 0.39, 43.37], [-10.29, 10.94, 41.23], [-9.1, 2.05, 40.22], [-10.29, 10.93, 38.11], [-9.1, 2.05, 37.1], [-10.89, 1.5, 34.96], [-8.5, 0.39, 34.94], [-10.28, 10.95, 32.81], [-9.1, 2.06, 31.67], [-4.31, 5.38, 46.63], [-3.11, 7.6, 45.52], [-4.91, 7.05, 43.39], [-2.52, 5.94, 43.37], [-4.31, 5.38, 41.23], [-3.12, 7.61, 40.22], [-4.31, 5.38, 38.11], [-3.12, 7.6, 37.1], [-4.92, 7.05, 34.97], [-2.51, 5.94, 34.95], [-4.31, 5.37, 32.84], [-3.11, 7.6, 31.82], [-0.72, 6.49, 46.63], [-11.49, 8.71, 45.52], [-1.32, 8.16, 43.39], [-10.89, 7.05, 43.37], [-0.72, 6.49, 41.23], [-11.49, 8.72, 40.22], [-0.72, 6.49, 38.11], [-11.49, 8.71, 37.1], [-1.32, 8.16, 34.97], [-10.89, 7.05, 34.94], [-0.73, 6.51, 32.82], [-11.47, 8.76, 31.78], [-9.09, 7.6, 46.63], [-7.9, 9.82, 45.52], [-9.69, 9.27, 43.39], [-7.31, 8.16, 43.37], [-9.1, 7.6, 41.23], [-7.9, 9.83, 40.22], [-9.1, 7.6, 38.11], [-7.9, 9.82, 37.1], [-9.69, 9.27, 34.96], [-7.31, 8.16, 34.93], [-9.1, 7.62, 32.78], [-7.88, 9.85, 31.73], [-3.11, 2.05, 46.63], [-1.92, 4.27, 45.52], [-3.71, 3.72, 43.39], [-1.33, 2.61, 43.37], [-3.12, 2.05, 41.23], [-1.92, 4.27, 40.22], [-3.12, 2.05, 38.11], [-1.92, 4.27, 37.1], [-3.71, 3.71, 34.97], [-1.33, 2.61, 34.94], [-3.12, 2.05, 32.8], [-1.93, 4.28, 31.68], [-11.49, 3.16, 46.63], [-10.29, 5.38, 45.52], [-0.13, 4.83, 43.39], [-9.7, 3.72, 43.37], [-11.49, 3.16, 41.23], [-10.29, 5.38, 40.22], [-11.49, 3.16, 38.11], [-10.29, 5.38, 37.1], [-0.13, 4.83, 34.96], [-9.7, 3.71, 34.94], [-11.5, 3.14, 32.81], [-10.31, 5.36, 31.73], [-7.9, 4.27, 46.63], [-6.7, 6.49, 45.52], [-8.5, 5.94, 43.39], [-6.11, 4.83, 43.37], [-7.9, 4.27, 41.23], [-6.7, 6.49, 40.22], [-7.9, 4.27, 38.11], [-6.7, 6.49, 37.1], [-8.51, 5.94, 34.95], [-6.11, 4.82, 34.95], [-7.9, 4.25, 32.83], [-6.71, 6.45, 31.8], [-6.7, 0.94, 46.63], [-5.51, 3.16, 45.52], [-7.3, 2.61, 43.39], [-4.91, 1.5, 43.37], [-6.7, 0.94, 41.23], [-5.51, 3.16, 40.22], [-6.7, 0.94, 38.11], [-5.51, 3.16, 37.1], [-7.3, 2.6, 34.97], [-4.91, 1.5, 34.94], [-6.7, 0.95, 32.81], [-5.51, 3.17, 31.67]], "relaxed_positions_A": [[-6.98, 2.11, 7.13], [-4.99, 0.49, 7.89], [-4.99, 5.05, 8.09], [-6.98, 9.66, 9.11], [-6.99, 3.84, 9.3], [-4.99, 7.55, 9.88], [-4.99, 1.47, 10.23], [-6.98, 6.19, 11.06], [-6.98, 10.81, 11.47], [-4.99, 9.01, 12.11], [-6.98, 3.41, 12.92], [-4.98, 5.19, 13.54], [-4.98, 0.63, 13.97], [-6.98, 6.98, 14.81], [-6.98, 1.94, 15.2], [-4.98, 9.17, 15.53], [-4.98, 4.12, 15.92], [-6.98, 10.47, 16.75], [-6.98, 5.91, 17.19], [-4.98, 7.69, 17.8], [-6.98, 2.14, 18.61], [-4.98, 0.36, 19.23], [-4.98, 4.92, 19.66], [-6.98, 9.67, 20.5], [-6.98, 3.62, 20.89], [-4.98, 7.49, 21.22], [-4.98, 1.43, 21.61], [-6.98, 6.18, 22.44], [-6.98, 10.74, 22.88], [-4.98, 8.96, 23.49], [-6.99, 3.44, 24.27], [-5.0, 5.25, 24.94], [-4.97, 0.68, 25.31], [-7.01, 7.02, 26.15], [-6.97, 2.01, 26.51], [-4.98, 9.37, 26.97], [-5.0, 4.09, 27.3], [-6.95, 10.62, 28.25], [-6.98, 6.04, 28.54], [-5.03, 7.76, 29.13], [-3.0, 2.11, 7.13], [-1.01, 0.49, 7.89], [-1.01, 5.05, 8.09], [-3.0, 9.66, 9.11], [-3.0, 3.84, 9.3], [-1.0, 7.55, 9.88], [-1.0, 1.47, 10.23], [-3.0, 6.19, 11.06], [-3.0, 10.81, 11.47], [-1.0, 9.01, 12.11], [-2.99, 3.41, 12.92], [-1.0, 5.19, 13.54], [-1.0, 0.63, 13.97], [-2.99, 6.98, 14.81], [-2.99, 1.94, 15.2], [-1.0, 9.17, 15.53], [-1.0, 4.12, 15.92], [-2.99, 10.47, 16.75], [-2.99, 5.91, 17.19], [-1.0, 7.69, 17.8], [-2.99, 2.14, 18.61], [-1.0, 0.36, 19.23], [-1.0, 4.92, 19.66], [-2.99, 9.67, 20.5], [-2.99, 3.62, 20.89], [-1.0, 7.49, 21.22], [-1.0, 1.43, 21.61], [-2.99, 6.18, 22.44], [-2.99, 10.74, 22.88], [-1.0, 8.96, 23.49], [-2.98, 3.46, 24.3], [-0.99, 5.28, 24.94], [-0.99, 0.64, 25.35], [-3.01, 7.01, 26.15], [-3.0, 2.0, 26.52], [-0.97, 9.4, 27.04], [-1.03, 4.13, 27.32], [-2.98, 10.55, 28.26], [-3.01, 6.0, 28.5], [-0.99, 7.58, 29.17], [-10.97, 2.11, 7.13], [-8.98, 0.49, 7.89], [-8.98, 5.05, 8.09], [-10.97, 9.66, 9.11], [-10.97, 3.84, 9.3], [-8.97, 7.55, 9.88], [-8.98, 1.47, 10.23], [-10.97, 6.19, 11.06], [-10.97, 10.81, 11.47], [-8.97, 9.01, 12.11], [-10.96, 3.41, 12.92], [-8.97, 5.19, 13.54], [-8.97, 0.63, 13.97], [-10.96, 6.98, 14.81], [-10.96, 1.94, 15.2], [-8.97, 9.17, 15.53], [-8.97, 4.12, 15.92], [-10.96, 10.47, 16.75], [-10.96, 5.91, 17.19], [-8.97, 7.69, 17.8], [-10.96, 2.14, 18.61], [-8.97, 0.36, 19.23], [-8.97, 4.92, 19.66], [-10.96, 9.67, 20.5], [-10.96, 3.62, 20.89], [-8.97, 7.49, 21.22], [-8.97, 1.43, 21.61], [-10.96, 6.18, 22.44], [-10.96, 10.74, 22.88], [-8.97, 8.96, 23.49], [-10.98, 3.45, 24.31], [-8.97, 5.27, 24.93], [-9.0, 0.63, 25.36], [-10.93, 7.02, 26.13], [-10.96, 2.01, 26.54], [-8.97, 9.4, 27.1], [-8.96, 4.09, 27.29], [-10.97, 10.61, 28.34], [-10.95, 5.96, 28.48], [-9.0, 7.66, 29.28], [-5.5, 8.72, 46.64], [-4.31, 10.94, 45.53], [-6.1, 10.38, 43.4], [-3.72, 9.27, 43.38], [-5.51, 8.72, 41.24], [-4.31, 10.94, 40.23], [-5.51, 8.72, 38.12], [-4.31, 10.94, 37.11], [-6.1, 10.38, 34.96], [-3.71, 9.28, 34.94], [-5.51, 8.73, 32.81], [-4.31, 10.94, 31.7], [-1.92, 9.83, 46.64], [-0.72, 0.94, 45.53], [-2.52, 0.39, 43.4], [-0.13, 10.38, 43.38], [-1.92, 9.83, 41.24], [-0.72, 0.95, 40.23], [-1.92, 9.83, 38.12], [-0.72, 0.95, 37.11], [-2.52, 0.39, 34.97], [-0.12, 10.39, 34.94], [-1.91, 9.84, 32.82], [-0.73, 0.95, 31.68], [-10.29, 10.94, 46.64], [-9.09, 2.05, 45.53], [-10.89, 1.5, 43.4], [-8.5, 0.39, 43.38], [-10.29, 10.94, 41.24], [-9.09, 2.06, 40.23], [-10.29, 10.94, 38.12], [-9.09, 2.06, 37.11], [-10.89, 1.5, 34.97], [-8.49, 0.39, 34.94], [-10.27, 10.95, 32.82], [-9.09, 2.06, 31.67], [-4.31, 5.38, 46.64], [-3.11, 7.61, 45.53], [-4.91, 7.05, 43.4], [-2.52, 5.94, 43.38], [-4.31, 5.39, 41.24], [-3.11, 7.61, 40.23], [-4.31, 5.39, 38.12], [-3.11, 7.61, 37.11], [-4.92, 7.05, 34.97], [-2.51, 5.94, 34.95], [-4.31, 5.38, 32.84], [-3.11, 7.6, 31.82], [-0.72, 6.5, 46.64], [-11.48, 8.72, 45.53], [-1.32, 8.16, 43.4], [-10.89, 7.05, 43.38], [-0.72, 6.5, 41.24], [-11.48, 8.72, 40.23], [-0.72, 6.5, 38.12], [-11.48, 8.72, 37.11], [-1.32, 8.17, 34.97], [-10.88, 7.05, 34.94], [-0.72, 6.51, 32.82], [-11.47, 8.76, 31.79], [-9.09, 7.61, 46.64], [-7.9, 9.83, 45.53], [-9.69, 9.27, 43.4], [-7.3, 8.16, 43.38], [-9.09, 7.61, 41.24], [-7.9, 9.83, 40.23], [-9.09, 7.61, 38.12], [-7.9, 9.83, 37.11], [-9.68, 9.27, 34.96], [-7.3, 8.16, 34.94], [-9.1, 7.62, 32.78], [-7.88, 9.85, 31.73], [-3.11, 2.05, 46.64], [-1.92, 4.28, 45.53], [-3.71, 3.72, 43.4], [-1.32, 2.61, 43.38], [-3.11, 2.06, 41.24], [-1.92, 4.28, 40.23], [-3.11, 2.06, 38.12], [-1.92, 4.28, 37.11], [-3.71, 3.72, 34.97], [-1.32, 2.61, 34.94], [-3.11, 2.05, 32.81], [-1.92, 4.28, 31.67], [-11.48, 3.16, 46.64], [-10.29, 5.39, 45.53], [-0.12, 4.83, 43.4], [-9.69, 3.72, 43.38], [-11.48, 3.17, 41.24], [-10.29, 5.39, 40.23], [-11.48, 3.17, 38.12], [-10.29, 5.39, 37.11], [-0.13, 4.83, 34.96], [-9.7, 3.72, 34.94], [-11.49, 3.15, 32.82], [-10.31, 5.36, 31.72], [-7.9, 4.27, 46.64], [-6.7, 6.5, 45.53], [-8.49, 5.94, 43.4], [-6.11, 4.83, 43.38], [-7.9, 4.28, 41.24], [-6.7, 6.5, 40.23], [-7.9, 4.28, 38.12], [-6.7, 6.5, 37.11], [-8.51, 5.94, 34.96], [-6.11, 4.83, 34.95], [-7.9, 4.25, 32.83], [-6.7, 6.45, 31.79], [-6.7, 0.94, 46.64], [-5.5, 3.16, 45.53], [-7.3, 2.61, 43.4], [-4.91, 1.5, 43.38], [-6.7, 0.95, 41.24], [-5.51, 3.17, 40.23], [-6.7, 0.95, 38.12], [-5.51, 3.17, 37.11], [-7.3, 2.61, 34.97], [-4.91, 1.5, 34.94], [-6.69, 0.95, 32.81], [-5.5, 3.18, 31.66]], "largest_force_eV_per_A": 0.018}, "notes_on_the_results": {"warnings": ["ZrSiSe has few states at its Fermi level, which its faces, strain or doping can therefore move, and it's calculated without spin–orbit coupling.", "The comparison with measurements had no search of the whole zone, and took every spin–orbit shift from r²SCAN, so it doesn't test how the edges of Bi₂S₃ are found here."]}, "run_times": ["structure search with the learned potential PET-MAD and D3 (240 atoms): 562 s on 16 vCPUs (AMD EPYC).", "r²SCAN+rVV10 potentials and edges of a bulk crystal in our DFT code (20 atoms): 10 s on 16 vCPUs (Intel Xeon).", "HSE06 band edges of a bulk crystal in our DFT code (20 atoms): 10 s on 60 vCPUs (AMD EPYC).", "r²SCAN+rVV10 relaxation of a slab in our DFT code, 3 runs (120 to 240 atoms): 87 to 617 s each on 16 vCPUs (AMD EPYC, Intel Xeon).", "r²SCAN+rVV10 single point of a slab in our DFT code (240 atoms): 399 s on 60 vCPUs (Intel Xeon).", "r²SCAN+rVV10 single point of a slab in our DFT code, 2 runs (120 atoms): 89 to 152 s each on 16 vCPUs (AMD EPYC).", "HSE06 band edges of Bi₂S₃, at listed points and over the zone, in our DFT code (20 atoms): 26 s on 16 vCPUs (AMD EPYC).", "HSE06 band edges of Bi₂S₃ over the zone, without and with spin–orbit coupling, each started from r²SCAN, in our DFT code (20 atoms): 191 s on 16 vCPUs (Intel Xeon)."]}